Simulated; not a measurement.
{"formula": "Y3CmV4O16", "space_group": "C222", "property": "effective masses", "method": {"name": "r²SCAN without spin–orbit coupling or phonons, as the bare bands' conductivity masses, averaged over each edge's carriers at 300 K", "program": "The DFT code and BoltzTraP2 26.3.1"}, "notes": ["A carrier's mass is the harmonic mean over directions.", "The distance to the next band is the least at one k-point, among the states within 0.1 eV of the edge.", "A density-of-states mass is that of one band with both spins which would hold as many carriers.", "The moments are held in their order, which a real crystal may have lost at 300 K. Another order, even of nearly the same energy, can halve or double a heavy mass.", "Values are capped at 50 mₑ. A heavier mass is only rough, and the interpolation's noise can make it far too light.", "The calculated cell is nearly 2 copies of a smaller one. That folds the bands, so the next band can be the same one, brought from another wavevector.", "In reality an actinide's 5f bands are much changed by spin–orbit coupling and by correlation, which are left out, so the figures for any edge that is made of them are only a rough guide.", "The remaining notes are on the crystal's structure and ground state.", "Nearly all the compounds of Cm from which the hull is built are copies of like elements' compounds, so a missing competing phase is likelier than usual.", "The gap in r²SCAN is typically 20 to 30% too narrow, by our tests.", "With spin–orbit coupling a gap in r²SCAN is usually too narrow, so it needn't be nearer the real one than the gap without.", "r²SCAN can choose the wrong magnetic order, or give one to a crystal that really has none."], "caution": "Some of these results are doubtful; see the notes after them.", "structure": {"cell": {"a": 6.316, "b": 10.136, "c": 10.149}, "sites": [["Y", "2a", 0, 0, 0], ["Y", "4k", 0.25, 0.25, 0.2475], ["Cm", "2c", 0.5, 0, 0.5], ["V", "2b", 0, 0.5, 0], ["V", "2d", 0, 0, 0.5], ["V", "4k", 0.25, 0.25, 0.755], ["O", "8l", 0.0758, 0.3401, 0.6634], ["O", "8l", 0.0762, 0.1578, 0.8453], ["O", "8l", 0.1691, 0.0931, 0.4071], ["O", "8l", 0.1728, 0.4084, 0.0917]], "relaxed_in": "r²SCAN", "starting_structure": "a guess, made by putting other elements into another crystal's structure, with its cell estimated from like compounds, by learned potentials and a fit to DFT's volumes"}, "values": {"electron_mass_mₑ": 1.2, "electron_masses_by_direction_mₑ": {"along a": 0.99, "along b": 1.3, "along c": 1.4}, "electron_density_of_states_mass_mₑ": 0.81, "effective_density_of_conduction_states_at_300_K_per_cm3": 1.8e+19, "distance_to_the_next_conduction_band_of_its_spin_eV": 0.37, "distance_to_the_conduction_bottom_of_the_other_spin_eV": 0.05, "hole_mass_mₑ": 14, "hole_masses_by_direction_mₑ": {"along a": 5.2, "along b": 42, "along c": "over 50"}, "hole_density_of_states_mass_mₑ": 11, "effective_density_of_valence_states_at_300_K_per_cm3": 8.9e+20, "distance_to_the_next_valence_band_of_its_spin_eV": 0.0, "distance_to_the_valence_top_of_the_other_spin_eV": 0.8}, "ground_state": {"method": "r²SCAN", "program": "dft", "energy_above_hull_meV_per_atom": 2, "magnetic_order": "ferromagnetic", "kind_of_order_is_decided_in_this_method": false}, "notes_on_the_results": {"notes": ["Holes: 5.22 mₑ along a, 42.3 along b and 390 along c, with a harmonic mean of 13.8. Their density-of-states mass, that of one band with both spins which would hold as many carriers as all their valleys do, is 10.8 mₑ. At the edge's own wavevector, the next band of its spin lies 0.01 eV lower. Among the states within 0.1 eV of the edge, that vertical distance falls to zero. The other spin's edge lies about 0.80 eV lower.", "The remaining notes are on the crystal's structure and ground state.", "The magnetic order is undecided, since the lowest states are too close to rank with confidence.", "The gap depends on the order: in r²SCAN and on the same k-points, another state, with opposed spins and no net moment, has a gap that is 0.09 eV wider."], "on_the_method": {"known_error": "We have no test on magnets or on bands as narrow as its holes', whose masses depend strongly on the functional, and whose real carriers often hop as small polarons."}}, "run_times": {"this_property": ["r²SCAN single point with band energies, 5 runs (24 atoms, 144 k-points, spin-polarised): from 3.6 min (bands at 40 k-points) to 9.6 min (bands at 320 k-points) on 16 vCPUs (Intel Xeon), summing to 30 min.", "BoltzTraP2, band interpolation and Boltzmann transport (24 atoms, 11 bands, 304 irreducible k-points): 6 s on 4 vCPUs (Intel Xeon).", "Together these used 8.0 vCPU-hours."]}}